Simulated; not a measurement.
{"reaction": "MoCl4 + AlI3 → MoCl3I + AlClI2", "what": "Exchange of ligands in the gas: Cl on Mo changes places with I on the Al of AlI3.", "about": "One reaction of two uncharged molecules in the gas. The first is a precursor for atomic layer or chemical vapour deposition, a fragment of one or the product of its earlier exchanges, and the other a co-reactant, etchant, by-product or radical that it may meet. Such reactions run where doses overlap, and are only analogues of those on a surface. The reaction was listed by rule, so the same pair may react faster in another way, and its molecules may never have been made. Each is taken as a monomer, though some, such as BH3 and many of Al's, dimerise. Formulas show which atoms are joined, and no multiple bonds.", "method": {"program": "PySCF 2.15.1, in Gaussian basis sets with density fitting. Elements beyond Kr have scalar-relativistic core potentials, and lighter ones no relativity.", "search": "The learned potential OrbMol-v2 searched each molecule's shapes, conformers and spins. It sought the path from random guesses with the bonds half made, and by drawing the free molecules together, and followed each saddle down on both sides. Isomers of one complex are taken to interconvert freely.", "structures": "The lowest few forms of each molecule and the lowest path's saddles were relaxed in ωB97X-D3(BJ), in def2-TZVP with def2-SVP on C and H. So were that path's intermediates, and the reactants' complex and the deepest one where the potential binds them by over 34 kJ/mol, in one whole spin. That functional also gave the harmonic vibrations (by finite differences), the dipoles, the Mayer bond orders and the Hirshfeld charges, whose free atoms are spherical, spin-restricted Hartree–Fock ones.", "energies": "Single points on those structures in def2-TZVPD, with no counterpoise correction. ωB97M-V is the main method, and each molecule has the spin that is lowest in it. Open shells are unrestricted, and so is a singlet saddle, pair's complex or molecule with a partly filled d shell, where ωB97X-D3(BJ) finds that lower. Those states were tested for stability only in that functional, from which the others start. The d⁰ molecules of Cr, Ru and Os were tested too, unless a doubt says otherwise, but are taken as open shells only where all four functionals prefer that by 8 kJ/mol or more, since exact exchange favours it. Other singlet molecules are restricted and untested. r²SCAN has no exact exchange, and usually puts barriers too low. Spin–orbit coupling is left out, but for the levels of free O, OH and halogen atoms, which are from separate first-order PBE0 runs in our DFT code.", "CCSD(T)": "On restricted Hartree–Fock orbitals with a frozen core, in def2-TZVPP, plus MP2's change on going to def2-QZVPP. It isn't extrapolated to a complete basis. Transition metals' outer s and p shells, and the d shells of Ga to Br and In to I, are correlated in these valence bases with no counterpoise correction, which overbinds their saddles and complexes (by up to 26 kJ/mol, or 39%, in a few tests in MP2).", "thermal_terms": "Ideal gases at 1 bar, of rigid rotors with unscaled harmonic vibrations, each in one conformer. The entropy of modes under about 100 cm⁻¹ is damped by Grimme's formula. All the methods share these terms.", "rates": "Transition-state theory from the free reactants over each saddle, with Eckart's tunnelling. That is in series with their meeting, as hard spheres 5 Å across, and with the products' parting, by detailed balance with such a meeting (or for a single product, with its falling apart at kT/h). They're forward rates, in the limit of high pressure, with any complex in a steady state. An error of 10 kJ/mol changes one eightfold at 300 °C. The shared entropies' error can be tenfold too, and isn't in the spread."}, "known_errors": ["Against measurements on small molecules, ωB97M-V missed three of our five marks. Its reaction enthalpies are off by 7 kJ/mol on average (8%) in 27 cases with no transition metal, which passed, and by 20 (24%) in 14 with one, which missed. Its 16 rates of abstraction are off threefold on average, which passed. Its 12 other rates are off twentyfold, and their changes between like cases by 106%, which missed. The worst are its only two of transition metals: Ti(NMe2)4 with NH3 is ten million times too slow, for no known reason, and Fe(CO)4 with H2, which changes spin, 20,000 times too fast. Its 20 activation energies are off by 7 kJ/mol (42%), which missed. In that order CCSD(T), which lacks that Ti case, is off by 6%, 16%, elevenfold, eightfold and 21%. Four more cases have no calculated rate. Nearly all the rates are of silanes and germanes, and none is of Mo, W, Ru, Rh or Ir, nor of an exchange between centres, a silylation, an addition to an oxo or a transfer of O.", "In 47 random cases with a rate, most of them small, a separate search from other random starts gave one over ten times higher in 1 (2%), by 300,000 times, and over ten times lower in 2.", "DFT refines only the potential's lowest saddle for a stage, unless that fails. "], "molecules": {"MoCl4": {"spin": "triplet", "other_spins_over_it_kJ_mol": {"singlet, as one determinant that mixes spins (⟨S²⟩ is 1.00 in ωB97M-V), so the pure spin's gap can be twice this": {"ωB97M-V": 33.9, "PW6B95-D3(BJ)": 32.3, "PBE0-D3(BJ)": 35.2, "r²SCAN-D4": 42.2}}, "reacting_bonds": ["Mo–Cl 2.22 Å, order 1.12"], "charges_e": ["Mo +0.61"], "dipole_D": 0.01, "symmetry_number": 12}, "AlI3": {"spin": "singlet", "reacting_bonds": ["Al–I 2.43 Å, order 1.29"], "charges_e": ["Al +0.35"], "dipole_D": 0.01, "symmetry_number": 6}, "MoCl3I": {"spin": "triplet", "other_spins_over_it_kJ_mol": {"singlet, as one determinant that mixes spins (⟨S²⟩ is 1.00 in ωB97M-V), so the pure spin's gap can be twice this": {"ωB97M-V": 33.8, "PW6B95-D3(BJ)": 31.6, "PBE0-D3(BJ)": 34.6, "r²SCAN-D4": 41.2}}, "reacting_bonds": ["Mo–I 2.54 Å, order 1.26"], "charges_e": ["Mo +0.54"], "dipole_D": 0.36, "symmetry_number": 3}, "AlClI2": {"spin": "singlet", "reacting_bonds": ["Al–Cl 2.07 Å, order 1.26"], "charges_e": ["Al +0.41"], "dipole_D": 0.55, "symmetry_number": 2}}, "reaction_enthalpy_at_298_K_kJ_mol": {"ωB97M-V": -16.1, "PW6B95-D3(BJ)": -18.5, "PBE0-D3(BJ)": -16.2, "r²SCAN-D4": -18.6, "CCSD(T)": -23.5, "range": "7.4 kJ/mol, 40% of their mean size", "signs": "agree"}, "of_which_zero_point_kJ_mol": 0.3, "reaction_entropy_at_298_K_J_mol_K": 19.3, "ωB97M-V_reaction_free_energy_at_1_bar_kJ_mol": {"100 °C": -23.4, "200 °C": -25.3, "300 °C": -27.3, "400 °C": -29.3}, "paths": [{"whole_spin": "triplet", "tries": 64, "path": "The lowest found. A lower one may exist.", "stages": [{"no_barrier": "On the potential the free reactants can fall together into an intermediate with both the old and the new bonds with no barrier. ωB97X-D3(BJ) single points at 16 places on that approach, from -22 to -142 kJ/mol over those molecules in their lowest spins, show none over 4 kJ/mol, though one between two of them wouldn't show, and that functional and basis tend to bind more than ωB97M-V does."}, {"no_barrier": "On the potential the free products can fall together into an intermediate with both the old and the new bonds with no barrier. ωB97X-D3(BJ) single points at 20 places on that approach, from +7 to -108 kJ/mol over those molecules in their lowest spins, show none over 4 kJ/mol, though one between two of them wouldn't show, and that functional and basis tend to bind more than ωB97M-V does."}], "lowest_complexes_found": [{"what": "the products' complex", "enthalpy_over_the_free_reactants_at_298_K_kJ_mol": {"ωB97M-V": -92.6, "PW6B95-D3(BJ)": -100.7, "PBE0-D3(BJ)": -96.7, "r²SCAN-D4": -86.9, "range": "13.8 kJ/mol, 15% of their mean size", "signs": "agree"}, "entropy_at_298_K_J_mol_K": -168.6, "parting": ["Mo–Cl 2.57 Å, order 0.52", "Al–I 4.39 Å, order 0.00"], "forming": ["Mo–I 2.53 Å, order 1.37", "Al–Cl 2.19 Å, order 0.80"], "other_bonds_between_the_two": ["Cl–Al 2.29 Å, order 0.61"], "charge_on_the_first_reactants_atoms_e": 0.04, "spin_on_them": 1.91}, {"what": "an intermediate with both the old and the new bonds", "enthalpy_over_the_free_reactants_at_298_K_kJ_mol": {"ωB97M-V": -82.0, "PW6B95-D3(BJ)": -89.4, "PBE0-D3(BJ)": -87.2, "r²SCAN-D4": -73.5, "range": "15.9 kJ/mol, 19% of their mean size", "signs": "agree"}, "entropy_at_298_K_J_mol_K": -166.3, "parting": ["Mo–Cl 2.58 Å, order 0.50", "Al–I 2.64 Å, order 0.58"], "forming": ["Mo–I 2.64 Å, order 0.92", "Al–Cl 2.19 Å, order 0.82"], "charge_on_the_first_reactants_atoms_e": -0.04, "spin_on_them": 1.96}]}], "rates": {"no_saddle": "The methods enter only by the reaction's free energy, so their agreement says nothing of the rate's error.", "°C": [100, 200, 300, 400], "log10_rate_constant_cm3_per_molecule_and_s": {"hard spheres": [-9.7, -9.7, -9.7, -9.6]}, "ωB97M-V_log10_chance_per_collision": [0.0, 0.0, 0.0, 0.0], "ωB97M-V_limited_at_300_°C_by": "the reactants' meeting, so this is only a ceiling, and the need to line up can make the real rate far lower"}, "run_times": ["search over shapes, conformers and spins, with the learned potential OrbMol-v2, 4 runs (4 to 5 atoms): 13 to 18 s each on 4 vCPUs (AMD EPYC).", "ωB97X-D3(BJ) relaxations and vibrations, and single points in four functionals, in PySCF, 2 runs (5 atoms): 1,090 to 3,199 s each on 16 vCPUs (AMD EPYC).", "ωB97X-D3(BJ) relaxations and vibrations, and single points in four functionals, in PySCF, 2 runs (4 atoms): 91 to 127 s each on 8 vCPUs (AMD EPYC).", "search for a reaction's path, with the learned potential OrbMol-v2 (9 atoms): 148 s on 16 vCPUs (AMD EPYC).", "ωB97X-D3(BJ) single points along a path, in PySCF, 2 runs (9 atoms): 2,279 to 2,761 s each on 16 vCPUs (AMD EPYC).", "ωB97X-D3(BJ) relaxation of a complex, its vibrations, and single points in four functionals, in PySCF, 3 runs (9 atoms): 3,099 to 6,542 s each on 16 vCPUs (AMD EPYC).", "CCSD(T) in a triple-zeta basis, and MP2 in that and a quadruple-zeta one, in PySCF, 2 runs (5 atoms): 1,144 to 2,887 s each on 16 vCPUs (AMD EPYC, Intel Xeon).", "CCSD(T) in a triple-zeta basis, and MP2 in that and a quadruple-zeta one, in PySCF, 2 runs (4 atoms): 207 to 289 s each on 8 vCPUs (AMD EPYC)."]}